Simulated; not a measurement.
{"material": "I4₁/amd Sn(101) on P6₃/mmc ScAl₃C₃(0001)", "family": "metals on semiconductors and insulators", "design": {"substrate": "ScAl3C3", "film": "Sn", "fit": 1}, "method": "One abrupt interface between two stoichiometric slabs in vacuum, at 0 K, with the film strained to the substrate. Indices are on the axes of each space group's standard setting. Each crystal was relaxed beforehand in r²SCAN+rVV10 in VASP. The learned potential PET-MAD ranked its faces and endings, and with D3 chose the arrangement, and but for magnetic metals and some other magnets set the film's thinning and inner displacements and each slab's far face, which DFT holds as they are. r²SCAN+rVV10 in our DFT code (PAW, 480 eV, dipole correction) relaxed up to 6 Å on each side of the interface, and the same atoms of each slab alone, for up to three pairs of endings. The values are those of the pair with the highest work of separation less the cost of its two cuts, which is the potential's less what the bare slabs gain in DFT. Band edges are those of the unstrained bulk crystals in HSE06, plus any spin–orbit shift from r²SCAN in VASP, lined up by the atoms' potentials in each slab's middle, and followed to the interface along any field there.", "check_against_measurements": {"summary": "The barriers were compared with published measurements on 249 pairs, whatever face was measured and with a pair's two barriers related by its measured gap, and were 0.45 eV off for electrons and 0.53 for holes (root mean square), with the largest misses on wide gaps. Their differences between two substrates under one metal beat predicting none, though for electrons only narrowly without the gaps of over 5 eV, but those between two metals on one substrate didn't: they were 0.44 eV off against 0.38, though 70% of those measured at 0.2 eV or more had the right sign. The works were compared with those of 62 pairs, mostly from liquid drops on ceramics or glass and then raised by 28% (the median by which the solid metals' calculated surface energies exceed their liquids' measured surface tensions), and were 0.76 J/m² too high on average, most of all on nitrides, SiC and diamond, and their differences were worse than predicting none (1.04 against 0.54 J/m²). The dipole is unchecked. Where two metals' barriers were calculated to differ by 0.65 eV or more, the measured difference was typically a third of that, so a ranking of metals is the calculation's, and may not hold in real contacts. The 25 electron barriers that were calculated at 0.6 eV or less, with 1.5 eV or more for holes, were 0.5 eV too low on average. About a fifth of the library was added after this comparison: most of its magnets, ordered alloys and semimetals, every crystal of over 24 atoms, and those with Pr, Nd or a noble gas. Eleven electron barriers with those metals, seven of them Cr's, were then 0.77 eV off, or 0.43 without Cr on BN, which was 2.2 eV too low. Three more were stopped unfinished.", "properties": {"electron barrier": {"bar": "missed, with an error in a change of substrate of 0.63 eV, against a bar of 0.40 and 1.31 for predicting no change", "least_change_taken_as_resolved": "0.65 eV"}, "hole barrier": {"bar": "missed, with an error in a change of substrate of 0.80 eV, against a bar of 0.40 and 1.71 for predicting no change", "least_change_taken_as_resolved": "0.8 eV"}}, "failed": {"a barrier's change between two metals on one substrate": "an error of 0.44 eV, against a bar of 0.40 and 0.38 for predicting no change", "work of separation": "an error in a change of 1.04 J/m², against a bar of 0.45 and 0.54 for predicting no change"}}, "known_limit": "Against measurements of liquid metals on crystals with a gap, this method's works of separation did worse than predicting no change. They are those of ideal, clean faces, and can be many times the measured ones, above all on diamond, SiC and nitrides.", "warnings": ["Nothing tests how far the two crystals would react in time, or whether this interface could be grown. Other faces, endings or oxygen contents can give very different values."], "caution": "Some of these results are doubtful; see the notes after them.", "substrate": {"formula": "ScAl3C3", "space_group": "P6_3/mmc", "lattice_lengths_A": [3.342, 3.342, 16.691], "face": "(0001)", "cells_in_the_ending": 2, "outer_planes_before_relaxing": "Sc, C₂ at 1.5 Å, Al₂ at 2.2 Å", "on_the_relaxed_bare_face": "each element's outermost atom lies at a depth of 0.0 Å for Sc, 1.0 Å for C and 1.7 Å for Al", "hse06_gap_eV": 0.73, "r2scan_rvv10_gap_without_spin_orbit_coupling_eV": 0.26, "spin_orbit_coupling_included": false, "bare_ionisation_energy_eV": 2.16, "bare_electron_affinity_eV": 1.43}, "film": {"formula": "Sn", "space_group": "I4_1/amd", "lattice_lengths_A": [5.836, 5.836, 3.185], "face": "(101)", "cells_in_the_ending": 1, "outer_planes_before_relaxing": "Sn, Sn at 0.7 Å, Sn at 2.8 Å", "note": "The lattice lengths are the unstrained crystal's, and the bare levels the strained film's.", "bare_work_function_eV": 4.12}, "fit": "2 cells of Sn(101) on 4 of ScAl₃C₃(0001), with [010] along [01-10], in 38.7 Å² and 104 atoms; the film is strained by +0.5% and −0.8% in the plane and +0.2% along its normal", "values": {"electron_barrier_eV": 0.33, "hole_barrier_eV": 0.4, "work_of_separation_J_per_m2": 1.75, "shortest_distance_across_A": 2.41, "interface_dipole_eV": 2.36}, "standard_errors": {}, "definitions": {"electron_barrier_eV": "The substrate's conduction edge less the Fermi level.", "hole_barrier_eV": "The Fermi level less the substrate's valence edge.", "work_of_separation_J_per_m2": "The energy to part the interface into two relaxed slabs, with the film still strained.", "shortest_distance_across_A": "The shortest distance between an atom of the substrate and one of the film.", "interface_dipole_eV": "How far joining raises the film's levels against the substrate's, from where a common vacuum level puts them."}, "search": ["the learned potential PET-MAD, with D3's dispersion, relaxed 32 placings, and has a work of separation of 1.78 J/m² for this one", "ScAl₃C₃(0001) is made neutral by a partly filled outer plane, and ends, before relaxing and in 2 cells of its face, in Sc, C₂ at 1.5 Å, Al₂ at 2.2 Å", "Sn ends, before relaxing and in one cell of its face, in Sn, Sn at 0.7 Å, Sn at 2.8 Å"], "other_endings": [], "bonding": "shortest distance across 2.41 Å (Sn–C, the film's atom first); contacts within 1.17 times their covalent radii and 0.7 Å of both atoms' shortest: Sn–C 5.2 per nm² at 2.41–2.50 Å, Sn–Al 5.2 per nm² at 3.00–3.02 Å, Sn–Sc 12.9 per nm² at 3.01–3.27 Å", "structure": {"cell_A": [[-5.014, -2.895, 0.0], [3.342, -5.789, 0.0], [0.0, 0.0, 51.2]], "symbols": "Sc C C Al Al Al C Al C Al Al C C Sc Sc C C Al Al Al C Al C Al Al C C Sc Sc C C Al Al Al C Al C Al Al C C Sc Sc C C Al Al Al C Al C Al Al C C Sc Sc C C Al Al Al C Al C Al Al C C Sc Sc C C Al Al Al C Al C Al Al C C Sc Sn Sn Sn Sn Sn Sn Sn Sn Sn Sn Sn Sn Sn Sn Sn Sn Sn Sn Sn Sn", "substrate_atoms": 84, "positions_from_the_learned_potential_A": [[-3.22, -5.72, 6.62], [0.09, -1.88, 7.66], [-1.76, -4.87, 7.87], [-1.77, -1.02, 8.26], [-3.25, -3.8, 8.51], [-0.01, -1.94, 10.38], [-1.67, -0.97, 10.38], [-1.67, -4.82, 10.43], [-3.35, -3.87, 10.47], [-1.67, -0.96, 12.44], [-3.34, -3.86, 12.44], [0.0, -1.93, 13.15], [-1.67, -4.82, 13.15], [1.67, -2.89, 14.61], [-1.67, -2.89, 14.61], [-1.67, -0.96, 16.06], [-3.34, -3.86, 16.06], [0.0, -1.93, 16.77], [-1.67, -4.82, 16.77], [-1.67, -0.96, 18.78], [0.0, -1.93, 18.78], [-3.34, -3.86, 18.78], [-1.67, -4.82, 18.78], [0.0, -1.93, 20.79], [-1.67, -4.82, 20.79], [-1.67, -0.96, 21.5], [-3.34, -3.86, 21.5], [1.67, -2.89, 22.95], [-1.67, -2.89, 22.95], [0.0, -1.93, 24.41], [-1.67, -4.82, 24.41], [-1.67, -0.96, 25.12], [-3.34, -3.86, 25.12], [-0.0, -1.92, 27.05], [1.65, -6.76, 27.1], [-1.64, -4.81, 27.33], [-3.34, -3.87, 27.15], [1.65, -6.75, 29.06], [-3.42, -3.92, 29.17], [-0.1, -1.89, 29.82], [-1.59, -4.78, 29.72], [-1.68, -2.94, 31.06], [-1.55, -8.61, 6.62], [1.76, -4.77, 7.66], [-0.09, -7.77, 7.87], [-0.1, -3.92, 8.26], [-1.58, -6.7, 8.51], [1.66, -4.83, 10.38], [0.0, -3.86, 10.38], [-3.34, -1.93, 10.43], [-1.68, -6.76, 10.47], [0.0, -3.86, 12.44], [-1.67, -6.75, 12.44], [1.67, -4.82, 13.15], [0.0, -7.72, 13.15], [0.0, 0.0, 14.61], [0.0, -5.79, 14.61], [0.0, -3.86, 16.06], [-1.67, -6.75, 16.06], [1.67, -4.82, 16.77], [0.0, -7.72, 16.77], [0.0, -3.86, 18.78], [1.67, -4.82, 18.78], [-1.67, -6.75, 18.78], [0.0, -7.72, 18.78], [1.67, -4.82, 20.79], [0.0, -7.72, 20.79], [0.0, -3.86, 21.5], [-1.67, -6.75, 21.5], [0.0, 0.0, 22.95], [0.0, -5.79, 22.95], [1.67, -4.82, 24.41], [0.0, -7.72, 24.41], [0.0, -3.86, 25.12], [-1.67, -6.75, 25.12], [1.68, -4.83, 27.02], [0.03, -3.84, 27.16], [-3.37, -1.95, 27.08], [-1.68, -6.75, 27.15], [0.17, -3.77, 29.18], [-1.76, -6.78, 29.17], [1.66, -4.93, 29.85], [-0.02, -7.73, 29.88], [-0.04, -5.78, 31.1], [1.97, -6.44, 44.58], [0.07, -3.15, 43.93], [1.23, -5.14, 41.91], [-0.64, -1.91, 41.2], [0.47, -3.83, 39.11], [1.94, -6.38, 38.38], [-0.28, -2.54, 36.31], [1.3, -5.13, 35.6], [-2.03, -1.42, 33.62], [0.33, -3.39, 33.26], [-2.21, -4.99, 44.58], [-0.76, -7.49, 43.93], [-2.95, -3.7, 41.91], [-1.48, -6.25, 41.2], [-3.7, -2.39, 39.11], [-2.23, -4.93, 38.38], [-1.12, -6.81, 36.26], [-2.98, -3.64, 35.54], [-1.86, -5.62, 33.56], [3.22, -5.83, 31.43]], "relaxed_positions_A": [[-3.22, -5.72, 6.62], [0.09, -1.88, 7.66], [-1.76, -4.87, 7.87], [-1.77, -1.02, 8.26], [-3.25, -3.8, 8.51], [-0.01, -1.94, 10.38], [-1.67, -0.97, 10.38], [-1.67, -4.82, 10.43], [-3.35, -3.87, 10.47], [-1.67, -0.96, 12.44], [-3.34, -3.86, 12.44], [0.0, -1.93, 13.15], [-1.67, -4.82, 13.15], [1.67, -2.89, 14.61], [-1.67, -2.89, 14.61], [-1.67, -0.96, 16.06], [-3.34, -3.86, 16.06], [0.0, -1.93, 16.77], [-1.67, -4.82, 16.77], [-1.67, -0.96, 18.78], [0.0, -1.93, 18.78], [-3.34, -3.86, 18.78], [-1.67, -4.82, 18.78], [0.0, -1.93, 20.79], [-1.67, -4.82, 20.79], [-1.67, -0.96, 21.5], [-3.34, -3.86, 21.5], [1.67, -2.89, 22.95], [-1.67, -2.89, 22.95], [0.0, -1.93, 24.41], [-1.67, -4.82, 24.41], [-1.67, -0.96, 25.12], [-3.34, -3.86, 25.12], [-0.0, -1.92, 27.05], [1.65, -6.76, 27.09], [-1.64, -4.81, 27.3], [-3.34, -3.87, 27.15], [1.67, -6.74, 29.06], [-3.42, -3.92, 29.18], [-0.1, -1.89, 29.83], [-1.59, -4.78, 29.76], [-1.66, -2.93, 31.07], [-1.55, -8.61, 6.62], [1.76, -4.77, 7.66], [-0.09, -7.77, 7.87], [-0.1, -3.92, 8.26], [-1.58, -6.7, 8.51], [1.66, -4.83, 10.38], [0.0, -3.86, 10.38], [-3.34, -1.93, 10.43], [-1.68, -6.76, 10.47], [0.0, -3.86, 12.44], [-1.67, -6.75, 12.44], [1.67, -4.82, 13.15], [0.0, -7.72, 13.15], [0.0, 0.0, 14.61], [0.0, -5.79, 14.61], [0.0, -3.86, 16.06], [-1.67, -6.75, 16.06], [1.67, -4.82, 16.77], [0.0, -7.72, 16.77], [0.0, -3.86, 18.78], [1.67, -4.82, 18.78], [-1.67, -6.75, 18.78], [0.0, -7.72, 18.78], [1.67, -4.82, 20.79], [0.0, -7.72, 20.79], [0.0, -3.86, 21.5], [-1.67, -6.75, 21.5], [0.0, 0.0, 22.95], [0.0, -5.79, 22.95], [1.67, -4.82, 24.41], [0.0, -7.72, 24.41], [0.0, -3.86, 25.12], [-1.67, -6.75, 25.12], [1.68, -4.83, 27.02], [0.03, -3.85, 27.15], [-3.36, -1.94, 27.1], [-1.68, -6.75, 27.15], [0.16, -3.78, 29.18], [-1.76, -6.78, 29.18], [1.66, -4.92, 29.86], [-0.01, -7.72, 29.87], [-0.03, -5.78, 31.11], [1.95, -6.48, 44.57], [0.05, -3.19, 43.92], [1.21, -5.19, 41.9], [-0.66, -1.95, 41.19], [0.45, -3.87, 39.09], [1.93, -6.42, 38.37], [-0.3, -2.55, 36.3], [1.26, -5.09, 35.62], [-2.05, -1.44, 33.67], [0.34, -3.37, 33.28], [-2.23, -5.03, 44.57], [-0.78, -7.53, 43.92], [-2.97, -3.74, 41.9], [-1.5, -6.29, 41.19], [-3.72, -2.43, 39.09], [-2.25, -4.97, 38.37], [-1.12, -6.85, 36.24], [-2.98, -3.69, 35.53], [-1.83, -5.64, 33.59], [3.21, -5.8, 31.48]], "largest_force_eV_per_A": 0.015}, "notes_on_the_results": {"warnings": ["The slab of ScAl₃C₃ carries a field, by which its levels are put 0.31 eV lower at the interface than in its middle. The values are less sure for that.", "Alone, the slab of ScAl₃C₃ has states deep in its gap, as a face that isn't fully reconstructed does. Its bare levels, the dipole and the work may therefore be far from a real surface's, and so may the line-up where the crystals hardly bond.", "The joined cell has rearranged, moving an atom of Sn in Sn by 2.0 Å, and another search could end elsewhere."]}, "run_times": ["structure search with the learned potential PET-MAD and D3 (104 atoms): 258 s on 16 vCPUs (AMD EPYC).", "r²SCAN+rVV10 potentials and edges of a bulk crystal in our DFT code (14 atoms): 11 s on 16 vCPUs (Intel Xeon).", "HSE06 band edges of a bulk crystal in our DFT code (14 atoms): 7 s on 16 vCPUs (AMD EPYC).", "r²SCAN+rVV10 relaxation of a slab in our DFT code, 2 runs (84 to 104 atoms): 491 to 2,308 s each on 16 vCPUs (Intel Xeon).", "r²SCAN+rVV10 single point of a slab in our DFT code, 2 runs (84 to 104 atoms): 200 to 1,713 s each on 16 vCPUs (AMD EPYC, Intel Xeon).", "r²SCAN+rVV10 relaxation of a slab in our DFT code (20 atoms): 92 s on 16 vCPUs (Intel Xeon).", "r²SCAN+rVV10 single point of a slab in our DFT code (20 atoms): 37 s on 16 vCPUs (Intel Xeon)."]}